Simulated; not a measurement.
{"series": "Adsorption of compounds of Hf on a free monolayer of MoS₂, with one top S in 16 missing", "what_changes": "the ligands", "about": "These values are gathered from the members' own records, and the series may have further members that aren't given here. A pair of members is compared in the methods that have both. The methods disagree on it if two put it in opposite orders, each by more than any stated margin, and it's otherwise too close to tell if one is within that margin. Signs are counted likewise. A percentage is null where the mean size is within the margin. Agreement between methods doesn't show that they're right.", "quantities": [{"quantity": "adsorption energy, in eV", "methods_and_checks": ["Plane-wave PAW DFT, with one adsorbate in a periodic slab's cell. A learned potential proposed the poses, r²SCAN+rVV10 relaxed the best, and the other functionals took its lowest structure, which they relaxed again on metals and left as it was elsewhere, so another form may be lower in them. Each value is for the lowest structure found in which the adsorbate stays whole, counted from the clean slab and the free adsorbate, and is negative for binding. A member that reacted in every start, or in effect in its lowest structure, is missing. Reactions weren't searched for and no barrier was calculated, so a member with no remark on a lower product may be only metastable too. Members can also differ in their cell, as each one's coverage shows, and unlike surfaces in their slab's thickness and in how fully they're ended."], "members": [{"member": "HfCl4", "note": "0.7 per nm²; no bond to the surface; its class is unchecked against measurements", "r²SCAN+rVV10": -0.52, "rev-vdW-DF2": -0.48, "RPBE-D3": -0.57, "HSE06-D3": -0.86, "ωB97M-V": -0.65}, {"member": "Hf(NMe2)4", "note": "0.7 per nm²; no bond to the surface; its class is unchecked against measurements; its own record has a doubt", "r²SCAN+rVV10": -0.84, "rev-vdW-DF2": -0.79, "RPBE-D3": -0.93, "HSE06-D3": -1.18}, {"member": "HfCp(NMe2)3", "note": "0.7 per nm²; no bond to the surface; its class is unchecked against measurements; its own record has a doubt", "r²SCAN+rVV10": -0.86, "rev-vdW-DF2": -0.81, "RPBE-D3": -0.94, "HSE06-D3": -1.19}, {"member": "Hf(NEtMe)4", "note": "0.7 per nm²; no bond to the surface; its class is unchecked against measurements; its own record has a doubt", "r²SCAN+rVV10": -0.97, "rev-vdW-DF2": -0.96, "RPBE-D3": -1.08, "HSE06-D3": -1.37}], "agreement": {"margin": 0.05, "all methods": {"on_each_member's_sign": {"agree": 4, "disagree": 0}, "on_each_pair's_order": {"agree": 5, "disagree": 0, "too_close_to_tell": 1}}, "rev-vdW-DF2 against r²SCAN+rVV10": {"on_each_member's_sign": {"agree": 4, "disagree": 0}, "on_each_pair's_order": {"agree": 5, "disagree": 0, "too_close_to_tell": 1}, "mean_difference": 0.0375, "mean_absolute_difference_as_percent_of_the_mean_size": 4.7, "mean_absolute_difference_in_changes_between_members_as_percent_of_their_mean_size": 9.5}, "RPBE-D3 against r²SCAN+rVV10": {"on_each_member's_sign": {"agree": 4, "disagree": 0}, "on_each_pair's_order": {"agree": 5, "disagree": 0, "too_close_to_tell": 1}, "mean_difference": -0.0825, "mean_absolute_difference_as_percent_of_the_mean_size": 10.3, "mean_absolute_difference_in_changes_between_members_as_percent_of_their_mean_size": 13.9}, "HSE06-D3 against r²SCAN+rVV10": {"on_each_member's_sign": {"agree": 4, "disagree": 0}, "on_each_pair's_order": {"agree": 5, "disagree": 0, "too_close_to_tell": 1}, "mean_difference": -0.353, "mean_absolute_difference_as_percent_of_the_mean_size": 44.2, "mean_absolute_difference_in_changes_between_members_as_percent_of_their_mean_size": 15.3}}}]}